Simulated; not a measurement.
{"material": "amorphous Si₅₀Ta₂₈Al₂₂ oxide", "family": "silicate, aluminate and oxynitride glasses", "design": {"Al": 22, "Mg": 0, "Sr": 0, "La": 0, "Y": 0, "Sc": 0, "Ta": 28, "Ti": 0, "nitrogen": 0}, "nominal_atomic_percent": {"Si": 16.5, "Ta": 9.24, "Al": 7.26, "O": 67.0}, "method": "One small cell of this glass, which a learned potential quenched from the melt. r²SCAN in the DFT code relaxed the atoms without spin, in a cell whose volume the potential had set, and HSE06 was run on the result. A gap lies between a cell's highest filled and lowest empty levels at Γ, so tail and defect states count. The formation energy is from the elements' crystals and O₂ and N₂ molecules, with no correction. The quench is many orders of magnitude faster than any real melt's, and the glass has no hydrogen or pores, so a deposited film may be denser or lighter. This composition may crystallise or unmix when it is really melted.", "check_against_measurements": "None of these values has been checked against measurements.", "atoms_in_the_cell": {"Al": 6, "O": 55, "Si": 13, "Ta": 8}, "shows_crystalline_order": false, "formation_energy_ev_per_atom": -2.951, "r2scan_gap_ev": 4.045, "hse06_gap_ev": 5.202, "relaxation": {"converged": true, "steps": 7, "energy_change_ev": -0.229, "largest_force_left_ev_per_angstrom": 0.025}, "structure_from_the_learned_potential": {"cubic_cell_side_angstrom": 10.83, "positions_angstrom": {"Al": [[3.319, 7.658, 2.802], [7.61, 3.702, 6.565], [1.1, 2.537, 2.613], [3.639, 1.39, 1.51], [8.738, 1.752, 2.855], [8.691, 8.434, 6.656]], "O": [[3.403, 5.167, 10.602], [6.985, 2.306, 10.057], [6.298, 7.65, 10.238], [10.484, 7.523, 0.486], [10.599, 5.015, 7.014], [6.573, 5.56, 2.812], [0.63, 5.229, 10.488], [2.267, 1.089, 2.834], [7.257, 1.346, 3.68], [0.763, 10.055, 3.915], [2.026, 7.333, 10.055], [4.802, 7.338, 1.828], [4.45, 4.098, 4.211], [10.382, 2.37, 3.568], [1.341, 9.549, 0.291], [0.637, 0.81, 9.873], [2.429, 4.461, 5.78], [2.626, 0.077, 5.399], [9.315, 9.016, 3.695], [4.907, 0.835, 2.476], [8.759, 5.419, 0.212], [6.641, 2.401, 7.23], [6.018, 4.791, 0.222], [9.764, 6.538, 8.961], [8.232, 4.511, 8.038], [3.217, 9.321, 3.351], [3.162, 0.572, 0.035], [4.641, 9.12, 6.739], [2.347, 10.107, 8.643], [5.472, 7.546, 4.78], [2.197, 5.377, 8.273], [1.232, 3.048, 8.892], [8.649, 6.719, 6.595], [0.931, 2.624, 0.896], [8.28, 9.725, 0.098], [8.322, 8.952, 8.297], [8.876, 3.039, 5.604], [6.049, 10.735, 9.131], [1.89, 3.925, 3.254], [8.338, 3.001, 1.69], [6.737, 9.875, 2.538], [7.272, 9.07, 5.929], [4.648, 3.222, 9.342], [0.595, 2.471, 6.158], [4.188, 1.112, 7.589], [9.73, 2.864, 10.091], [1.901, 7.437, 1.864], [9.74, 0.564, 5.17], [10.228, 9.05, 6.111], [6.629, 4.869, 5.669], [4.111, 3.006, 1.09], [7.835, 7.591, 1.654], [3.352, 6.228, 3.923], [9.282, 0.305, 2.05], [5.457, 10.392, 4.703]], "Si": [[1.917, 10.693, 10.155], [2.908, 4.653, 4.225], [10.231, 9.882, 4.754], [5.765, 9.002, 5.491], [1.254, 7.975, 0.526], [2.086, 5.725, 9.845], [4.532, 4.016, 10.773], [10.108, 6.176, 10.487], [10.132, 2.148, 5.239], [6.083, 0.306, 3.38], [2.284, 10.525, 3.809], [9.255, 5.714, 7.655], [0.471, 2.386, 10.206]], "Ta": [[7.126, 9.241, 9.601], [1.287, 4.012, 7.226], [8.449, 9.437, 2.048], [8.156, 3.562, 10.819], [6.327, 6.61, 1.129], [3.336, 10.434, 7.067], [5.594, 5.633, 4.373], [5.723, 1.804, 8.661]]}}, "structure_relaxed_by_dft": {"cubic_cell_side_angstrom": 10.83, "positions_angstrom": {"Al": [[3.312, 7.663, 2.804], [7.59, 3.718, 6.573], [1.082, 2.541, 2.624], [3.652, 1.395, 1.521], [8.704, 1.767, 2.802], [8.713, 8.389, 6.642]], "O": [[3.427, 5.165, 10.654], [6.996, 2.308, 10.014], [6.272, 7.653, 10.226], [10.526, 7.546, 0.46], [10.582, 4.924, 7.108], [6.444, 5.547, 2.806], [0.67, 5.246, 10.495], [2.282, 1.096, 2.847], [7.239, 1.404, 3.666], [0.744, 10.097, 3.915], [2.075, 7.324, 10.05], [4.775, 7.405, 1.785], [4.43, 4.084, 4.31], [10.337, 2.36, 3.547], [1.431, 9.543, 0.311], [0.618, 0.77, 9.897], [2.341, 4.573, 5.764], [2.619, 0.042, 5.426], [9.313, 9.057, 3.687], [4.932, 0.762, 2.431], [8.822, 5.402, 0.209], [6.623, 2.403, 7.233], [6.043, 4.768, 0.209], [9.78, 6.54, 8.967], [8.194, 4.519, 8.063], [3.196, 9.323, 3.355], [3.165, 0.634, 0.017], [4.725, 9.17, 6.787], [2.412, 10.139, 8.635], [5.448, 7.572, 4.798], [2.234, 5.328, 8.3], [1.23, 3.003, 8.91], [8.716, 6.671, 6.575], [0.93, 2.607, 0.9], [8.211, 9.697, 0.067], [8.277, 8.85, 8.29], [8.862, 3.045, 5.62], [6.015, 10.745, 9.101], [1.903, 3.917, 3.253], [8.3, 3.024, 1.639], [6.801, 9.865, 2.621], [7.323, 9.054, 5.873], [4.637, 3.206, 9.36], [0.591, 2.486, 6.107], [4.17, 1.207, 7.522], [9.729, 2.847, 10.087], [1.896, 7.415, 1.87], [9.7, 0.563, 5.183], [10.235, 9.04, 6.11], [6.633, 4.893, 5.661], [4.141, 3.016, 1.136], [7.764, 7.57, 1.653], [3.393, 6.216, 3.897], [9.197, 0.314, 1.99], [5.468, 10.415, 4.721]], "Si": [[1.94, 10.7, 10.144], [2.899, 4.653, 4.239], [10.221, 9.895, 4.77], [5.803, 9.012, 5.488], [1.303, 7.962, 0.513], [2.131, 5.717, 9.854], [4.545, 4.0, 10.793], [10.146, 6.177, 10.493], [10.107, 2.139, 5.234], [6.09, 0.319, 3.397], [2.279, 10.533, 3.824], [9.249, 5.699, 7.694], [0.468, 2.353, 10.208]], "Ta": [[7.083, 9.227, 9.569], [1.296, 3.986, 7.239], [8.466, 9.419, 2.038], [8.165, 3.583, 10.77], [6.275, 6.624, 1.108], [3.407, 10.471, 7.07], [5.552, 5.648, 4.398], [5.722, 1.805, 8.674]]}}, "run_times": ["a learned potential's quench at 7 K/ps in LAMMPS, 4 melts to a run, 4 runs (400 atoms): 2,677 to 4,066 s each on 4 vCPUs (AMD EPYC, Intel Xeon).", "a learned potential's quench of 6 small cells in LAMMPS (82 atoms): 230 s on 4 vCPUs (AMD EPYC).", "r²SCAN relaxation, 6 runs (79 to 82 atoms): 29 to 65 s each on 16 vCPUs (AMD EPYC, Intel Xeon).", "r²SCAN single point, 6 runs (79 to 82 atoms): 7 to 15 s each on 16 vCPUs (AMD EPYC).", "HSE06 single point, 6 runs (79 to 82 atoms): 14 to 36 s each on 16 vCPUs (AMD EPYC, Intel Xeon)."]}